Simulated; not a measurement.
{"property": "nucleation of a metal on a surface: a small cluster, flat against heaped", "metal": "Mn", "atoms": 5, "substrate": "Rh(111)", "series": ["Mn clusters on Rh(111), by the number of atoms", "Clusters of 5 atoms on Rh(111), by the metal", "Clusters of 5 Mn atoms, by the substrate"], "slab": "The slab was cut from the bulk crystal, and its lowest 32 atoms are held. Its cell has 64 atoms.", "method": "Plane-wave PAW DFT, with a dipole correction, a 3×3 k-mesh and 0.15 eV of Gaussian smearing, from which the energies are extrapolated to none. PBEsol (cutoff 420 eV) chose the structures. r²SCAN+rVV10 (510 eV) and RPBE (420 eV) relaxed those again wherever they give a value, with no wider search. Each of these has its own lattice constant. In the DFT code each final energy had a search for lower electronic states with collinear spins, which doesn't try every magnetic order. There is no spin–orbit, zero-point or thermal term, and no vibrations were calculated. The free atom is in each method's lowest state, which needn't be the real atom's.", "search": "The learned potentials PET-MAD-S v1.6.0 and PET-OMat-S v1.0.0 (with D3) relaxed 220 random, grown and altered starts, and any that split or came within 4.3 Å of its periodic image was dropped. PBEsol at 420 eV on a 2×2 k-mesh shifted off Γ began to relax 21 of their low structures, and went on with 8, of which 3 had the full settings. A potential also chose some of the relaxations' steps, but every structure here ends on DFT's own forces (at most 0.06 eV/Å, or 0.08 in the other relaxed methods).", "definitions": "A cluster is heaped if an atom sits on top of others, or stands over 1.2 Å above one and clearly further from the slab, so an upright one counts. Any other is called flat, and can be tilted, puckered or even three-dimensional. Either may be a saddle. One under which a bond of the slab has parted counts apart, as reacted. Reactions, alloying and defects weren't searched for. But for their difference, the energies are of the lower of flat and heaped, and a positive binding is a gain.", "known_errors": "This method missed our own marks against measurements. In r²SCAN+rVV10, dimers' binding on metals had a median error of 47% (0.09 eV; always guessing the measured median gives 34%), too strong in 6 of 14, with the right sign in 10 of 11 changes over 0.1 eV. Lone atoms' binding, nearly all on metals, had a median error of 26% (0.53 eV; always guessing the measured median gives 15%), too strong in 21 of 26, with the right sign in 48 of 62 changes over 0.1 eV. Whether the flat cluster of six is the lower gave the observed wetting in 50 of 59 pairs, and wrongly said 'wets' in 9 and 'does not wet' in 0, while guessing that metals alone are wetted gets 50. No nitride, silica or passivated face was among these. A search of twice the effort from another seed, on 25 random pairs of this sort, ended over 0.1 eV lower for 8 of 129 structures and as much higher for 1 (by at most 1.2 eV, or 11% of that one's binding against free atoms). It found 6 forms that the first hadn't, and missed 3. With a denser mesh (and a metal one layer thicker) or a wider sheet, the binding per atom of 12 clusters of four against free atoms moved by at most 0.09 eV (2%). Heaped less flat moved by at most 0.11 eV (10% of its mean size), but for one case whose new search missed the lowest heap, by 2.0 eV.", "doubts": ["Some of these results are doubtful; see the notes after them."], "energies_eV": {"heaped less flat, for the whole cluster (positive if flat is lower)": {"PBEsol": 1.44, "r²SCAN+rVV10": 1.71, "RPBE": 1.29}, "binding per atom, against lone adatoms": {"PBEsol": 0.25, "r²SCAN+rVV10": 0.14, "RPBE": 0.19}, "binding of the last atom, against a lone adatom": {"PBEsol": 0.42, "r²SCAN+rVV10": 0.3, "RPBE": 0.33}, "binding per atom, against free atoms": {"PBEsol": 4.23, "r²SCAN+rVV10": 3.86, "RPBE": 3.25}, "binding against two clusters, of 3 and 2 atoms": {"PBEsol": 0.58, "r²SCAN+rVV10": 0.39, "RPBE": 0.41}}, "agreement_on_the_sign": {"heaped less flat, for the whole cluster (positive if flat is lower)": "all 3 methods agree", "binding per atom, against lone adatoms": "all 3 methods agree"}, "structures_in_PBEsol": {"surface_cell_ang": [[10.69, 0.0], [5.35, 9.26]], "flat": {"shape": "planar", "raised_atoms": 0, "distances_between_neighbours_ang": [2.6, 2.63, 2.66, 2.67, 2.69, 2.77, 2.81], "each_atom's_nearest_in_the_slab_ang": ["Rh 2.45, Rh 2.48, Rh 2.48", "Rh 2.47, Rh 2.50, Rh 2.53", "Rh 2.44, Rh 2.45, Rh 2.52", "Rh 2.46, Rh 2.50, Rh 2.52", "Rh 2.48, Rh 2.49, Rh 2.52"], "heights_over_the_clean_slab's_highest_atom_but_H_ang": [1.95, 2.0, 1.95, 1.98, 1.99], "largest_move_of_a_slab_atom_but_H_ang": 0.09, "bader_charge_e": 2.09, "atoms'_Hirshfeld_moments_muB": [4.0, -3.6, 3.8, -3.8, 3.8], "moment_of_the_cell_muB": 4.0, "work_function_eV": 4.05, "binding_within_the_cluster_lifted_off_and_frozen_eV": 6.41, "binding_of_that_frozen_cluster_to_the_slab_eV": 14.74, "distance_to_its_periodic_image_ang": 5.3, "atoms_from_its_middle_ang": ["Mn -2.72 1.00 -0.02", "Mn -0.05 0.93 0.02", "Mn 2.64 0.90 -0.02", "Mn 1.38 -1.44 0.01", "Mn -1.25 -1.39 0.01"], "nearest_slab_atoms_ang": ["Rh 1.35 1.78 -1.90", "Rh 2.75 -0.63 -1.93", "Rh -4.04 1.76 -1.94", "Rh 1.37 -2.96 -1.93", "Rh -1.32 1.79 -1.91", "Rh -2.68 -0.62 -1.90", "Rh 0.04 -0.60 -1.95", "Rh -1.31 -2.95 -1.92", "Rh 4.06 1.75 -1.92"]}, "heaped": {"shape": "three-dimensional", "raised_atoms": 1, "distances_between_neighbours_ang": [2.31, 2.32, 2.63, 2.65, 2.65, 2.67, 2.79, 2.84, 2.88], "each_atom's_nearest_in_the_slab_ang": ["Rh 2.49, Rh 2.50, Rh 2.56", "Rh 2.42, Rh 2.45, Rh 2.52", "Rh 2.42, Rh 2.45, Rh 2.53", "Rh 3.80", "Rh 2.48, Rh 2.54, Rh 2.55"], "heights_over_the_clean_slab's_highest_atom_but_H_ang": [2.01, 1.92, 1.93, 3.74, 2.01], "largest_move_of_a_slab_atom_but_H_ang": 0.09, "bader_charge_e": 1.71, "atoms'_Hirshfeld_moments_muB": [3.9, -3.2, -3.3, 3.9, 3.9], "moment_of_the_cell_muB": 4.4, "work_function_eV": 4.01, "binding_within_the_cluster_lifted_off_and_frozen_eV": 7.46, "binding_of_that_frozen_cluster_to_the_slab_eV": 12.25, "distance_to_its_periodic_image_ang": 7.2, "atoms_from_its_middle_ang": ["Mn -1.92 1.11 -0.31", "Mn 0.70 1.25 -0.40", "Mn -0.74 -1.25 -0.39", "Mn 0.03 -0.01 1.41", "Mn 1.93 -1.10 -0.31"], "nearest_slab_atoms_ang": ["Rh 2.06 1.96 -2.27", "Rh -0.68 -2.78 -2.27", "Rh -0.68 1.99 -2.28", "Rh -2.07 -0.42 -2.28", "Rh 0.66 -0.39 -2.31", "Rh 3.37 -0.38 -2.27", "Rh 2.01 -2.73 -2.27", "Rh -3.36 1.94 -2.26"]}}, "lone_adatom": {"binding_against_the_free_atom_eV": {"PBEsol": 3.98, "r²SCAN+rVV10": 3.72, "RPBE": 3.06}, "in_PBEsol": {"each_atom's_nearest_in_the_slab_ang": ["Rh 2.44, Rh 2.44, Rh 2.45"], "heights_over_the_clean_slab's_highest_atom_but_H_ang": [1.87], "largest_move_of_a_slab_atom_but_H_ang": 0.06, "bader_charge_e": 0.63, "atoms'_Hirshfeld_moments_muB": [4.2], "moment_of_the_cell_muB": 4.0, "work_function_eV": 4.63}}, "free_atom's_unpaired_electrons": {"PBEsol": 5.0, "r²SCAN+rVV10": 5.0, "RPBE": 5.0}, "clean_slab_in_PBEsol": {"work_function_eV": 5.29}, "other_runs": "Those of the lone adatom, the clean slab and the other references are in this pair's record of two atoms, and each smaller cluster's in its own.", "notes_on_the_results": {"doubts": ["The program questioned the state or energy of the heaped cluster in r²SCAN+rVV10 (unconfirmed_state).", "The clean slab is magnetic in r²SCAN+rVV10, which may be an artefact, and the energies there include whatever of that magnetism the metal quenches."]}, "run_times": ["search for a cluster's structures on the learned potential PET-MAD-S v1.6.0 (69 atoms): 725 s on 8 vCPUs (AMD EPYC).", "search for a cluster's structures on the learned potential PET-OMat-S v1.0.0 (69 atoms): 247 s on 8 vCPUs (AMD EPYC).", "PBEsol points of a first look at a cluster (first steps chosen on PET-MAD-S v1.6.0, corrected to them), in the DFT code, 11 runs (69 atoms): 24 to 42 s each on one H100.", "PBEsol points of a first look at a cluster (first steps chosen on PET-OMat-S v1.0.0, corrected to them), in the DFT code, 10 runs (69 atoms): 19 to 30 s each on one H100.", "PBEsol points that relax a cluster (first steps chosen on PET-MAD-S v1.6.0, corrected to them), in the DFT code, 4 runs (69 atoms): 32 to 50 s each on one H100.", "PBEsol points that relax a cluster (first steps chosen on PET-OMat-S v1.0.0, corrected to them), in the DFT code, 3 runs (69 atoms): 22 to 46 s each on one H100.", "PBEsol points that relax a cluster, with the search for lower states (first steps chosen on PET-OMat-S v1.0.0, corrected to them), in the DFT code, 3 runs (69 atoms): 42 to 62 s each on one H100.", "r²SCAN+rVV10 points that relax a cluster, with the search for lower states (first steps chosen on PET-OMat-S v1.0.0, corrected to them), in the DFT code, 2 runs (69 atoms): 58 to 156 s each on one H100.", "RPBE points that relax a cluster, with the search for lower states (first steps chosen on PET-OMat-S v1.0.0, corrected to them), in the DFT code, 2 runs (69 atoms): 53 to 78 s each on one H100.", "PBEsol single points of a cluster lifted off its slab, with the search for lower states, in the DFT code, 2 runs (5 atoms): 11 to 14 s each on one H100."]}